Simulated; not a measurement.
{"material": "P6₃/m Nb₃Te₄(10-10) on R-3c Ba₃W₂O₉(11-20)", "family": "metals on semiconductors and insulators", "design": {"substrate": "Ba3W2O9", "film": "Nb3Te4", "fit": 1}, "method": "One abrupt interface between two stoichiometric slabs in vacuum, at 0 K, with the film strained to the substrate. Indices are on the axes of each space group's standard setting. Each crystal was relaxed beforehand in r²SCAN+rVV10 in VASP. The learned potential PET-MAD ranked its faces and endings, and with D3 chose the arrangement, and but for magnetic metals and some other magnets set the film's thinning and inner displacements and each slab's far face, which DFT holds as they are. r²SCAN+rVV10 in our DFT code (PAW, 480 eV, dipole correction) relaxed up to 6 Å on each side of the interface, and the same atoms of each slab alone, for up to three pairs of endings. The values are those of the pair with the highest work of separation less the cost of its two cuts, which is the potential's less what the bare slabs gain in DFT. Band edges are those of the unstrained bulk crystals in HSE06, plus any spin–orbit shift from r²SCAN in VASP, lined up by the atoms' potentials in each slab's middle, and followed to the interface along any field there.", "check_against_measurements": {"summary": "The barriers were compared with published measurements on 249 pairs, whatever face was measured and with a pair's two barriers related by its measured gap, and were 0.45 eV off for electrons and 0.53 for holes (root mean square), with the largest misses on wide gaps. Their differences between two substrates under one metal beat predicting none, though for electrons only narrowly without the gaps of over 5 eV, but those between two metals on one substrate didn't: they were 0.44 eV off against 0.38, though 70% of those measured at 0.2 eV or more had the right sign. The works were compared with those of 62 pairs, mostly from liquid drops on ceramics or glass and then raised by 28% (the median by which the solid metals' calculated surface energies exceed their liquids' measured surface tensions), and were 0.76 J/m² too high on average, most of all on nitrides, SiC and diamond, and their differences were worse than predicting none (1.04 against 0.54 J/m²). The dipole is unchecked. Where two metals' barriers were calculated to differ by 0.65 eV or more, the measured difference was typically a third of that, so a ranking of metals is the calculation's, and may not hold in real contacts. The 25 electron barriers that were calculated at 0.6 eV or less, with 1.5 eV or more for holes, were 0.5 eV too low on average. About a fifth of the library was added after this comparison: most of its magnets, ordered alloys and semimetals, every crystal of over 24 atoms, and those with Pr, Nd or a noble gas. Eleven electron barriers with those metals, seven of them Cr's, were then 0.77 eV off, or 0.43 without Cr on BN, which was 2.2 eV too low. Three more were stopped unfinished.", "properties": {"electron barrier": {"bar": "missed, with an error in a change of substrate of 0.63 eV, against a bar of 0.40 and 1.31 for predicting no change", "least_change_taken_as_resolved": "0.65 eV"}, "hole barrier": {"bar": "missed, with an error in a change of substrate of 0.80 eV, against a bar of 0.40 and 1.71 for predicting no change", "least_change_taken_as_resolved": "0.8 eV"}}, "failed": {"a barrier's change between two metals on one substrate": "an error of 0.44 eV, against a bar of 0.40 and 0.38 for predicting no change", "work of separation": "an error in a change of 1.04 J/m², against a bar of 0.45 and 0.54 for predicting no change"}}, "known_limit": "Against measurements of liquid metals on crystals with a gap, this method's works of separation did worse than predicting no change. They are those of ideal, clean faces, and can be many times the measured ones, above all on diamond, SiC and nitrides.", "warnings": ["Only those faces of Ba₃W₂O₉ that have small cells were tried, so it may have one of lower energy.", "Nothing tests how far the two crystals would react in time, or whether this interface could be grown. Other faces, endings or oxygen contents can give very different values."], "caution": "Some of these results are doubtful; see the notes after them.", "substrate": {"formula": "Ba3W2O9", "space_group": "R-3c", "lattice_lengths_A": [10.1, 10.1, 13.839], "face": "(11-20)", "cells_in_the_ending": 1, "outer_planes_before_relaxing": "Ba₃O₃, O₆ at 0.9 Å, W₄ at 1.7 Å, O₆ at 2.5 Å", "on_the_relaxed_bare_face": "each element's outermost atom lies at a depth of 0.0 Å for O, 0.2 Å for Ba and 1.5 Å for W", "hse06_gap_eV": 4.92, "r2scan_rvv10_gap_without_spin_orbit_coupling_eV": 3.89, "spin_orbit_coupling_included": true, "bare_ionisation_energy_eV": 5.4, "bare_electron_affinity_eV": 0.48}, "film": {"formula": "Nb3Te4", "space_group": "P6_3/m", "lattice_lengths_A": [10.752, 10.752, 3.648], "face": "(10-10)", "cells_in_the_ending": 1, "outer_planes_before_relaxing": "Nb, Te at 0.3 Å, Te at 1.5 Å, Nb at 1.9 Å", "on_the_relaxed_bare_face": "each element's outermost atom lies at a depth of 0.0 Å for Nb and 0.0 Å for Te", "note": "The lattice lengths are the unstrained crystal's, and the bare levels the strained film's.", "bare_work_function_eV": 3.77}, "fit": "4 cells of Nb₃Te₄(10-10) on 2 of Ba₃W₂O₉(11-20), with [0001] along [1-10-1], in 161.4 Å² and 336 atoms; the film is strained by +4.8% and −1.8% in the plane and −1.3% along its normal", "values": {"electron_barrier_eV": 0.7, "hole_barrier_eV": 4.23, "work_of_separation_J_per_m2": 0.74, "shortest_distance_across_A": 1.83, "interface_dipole_eV": 2.6}, "standard_errors": {}, "definitions": {"electron_barrier_eV": "The substrate's conduction edge less the Fermi level.", "hole_barrier_eV": "The Fermi level less the substrate's valence edge.", "work_of_separation_J_per_m2": "The energy to part the interface into two relaxed slabs, with the film still strained.", "shortest_distance_across_A": "The shortest distance between an atom of the substrate and one of the film.", "interface_dipole_eV": "How far joining raises the film's levels against the substrate's, from where a common vacuum level puts them."}, "search": ["the learned potential PET-MAD, with D3's dispersion, relaxed 32 placings of 2 pairs of endings, and has a work of separation of 0.93 J/m² for this one", "Ba₃W₂O₉ ends, before relaxing and in one cell of its face, in Ba₃O₃, O₆ at 0.9 Å, W₄ at 1.7 Å, O₆ at 2.5 Å", "Nb₃Te₄ ends, before relaxing and in one cell of its face, in Nb, Te at 0.3 Å, Te at 1.5 Å, Nb at 1.9 Å"], "other_endings": ["in the same DFT with Nb₃Te₄ ending in Te, Te₂ at 0.6 Å, Nb at 1.1 Å, Nb₂ at 2.1 Å, which ranks 0.42 J/m² behind: electron barrier 3.78 eV, hole barrier 1.14 eV, dipole +0.51 eV and work of separation 0.32 J/m², with a bare work function of 4.77 eV for Nb₃Te₄ and Te–O nearest across (its joined cell's furthest atom, of Nb, moved 0.37 Å)"], "bonding": "shortest distance across 1.83 Å (Nb–O, the film's atom first); contacts within 1.17 times their covalent radii and 0.7 Å of both atoms' shortest: Nb–O 2.5 per nm² at 1.83–2.47 Å, Te–Ba 5.0 per nm² at 3.29–3.99 Å", "structure": {"cell_A": [[7.435, 0.0, 0.0], [2.301, 21.708, 0.0], [0.0, 0.0, 50.4]], "symbols": "Ba Ba Ba O O O O O O O O O W W W W O O O O O O O O O Ba Ba Ba Ba Ba Ba O O O O O O O O O W W W W O O O O O O O O O Ba Ba Ba Ba Ba Ba O O O O O O O O O W W W W O O O O O O O O O Ba Ba Ba Ba Ba Ba O O O O O O O O O W W W W O O O O O O O O O Ba Ba Ba Ba Ba Ba O O O O O O O O O W W W W O O O O O O O O O Ba Ba Ba Ba Ba Ba O O O O O O O O O W W W W O O O O O O O O O Ba Ba Ba Ba Ba Ba O O O O O O O O O W W W W O O O O O O O O O Ba Ba Ba Ba Ba Ba O O O O O O O O O W W W W O O O O O O O O O Ba Ba Ba Te Te Te Nb Nb Nb Nb Te Te Te Nb Te Te Nb Te Te Te Nb Nb Nb Nb Te Te Te Nb Te Te Nb Te Te Te Nb Nb Nb Nb Te Te Te Nb Te Te Nb Te Te Te Nb Nb Nb Nb Te Te Te Nb Te Te Nb Te Te Te Nb Nb Nb Nb Te Te Te Nb Te Te Nb Te Te Te Nb Nb Nb Nb Te Te Te Nb Te Te Nb Te Te Te Nb Nb Nb Nb Te Te Te Nb Te Te Nb Te Te Te Nb Nb Nb Nb Te Te Te Nb Te Te Nb", "substrate_atoms": 224, "positions_from_the_learned_potential_A": [[2.15, 2.72, 6.72], [7.84, 9.9, 6.7], [5.05, 6.38, 6.7], [7.26, 4.43, 6.54], [4.46, 1.0, 6.54], [2.72, 8.14, 6.64], [7.63, 7.28, 7.29], [5.26, 9.0, 7.29], [2.52, 5.45, 7.3], [2.93, 10.83, 7.3], [4.83, 3.54, 7.49], [6.9, 1.89, 7.49], [6.76, 3.84, 8.14], [1.82, 6.96, 8.02], [4.97, 1.58, 8.14], [3.63, 9.32, 8.02], [3.74, 7.34, 8.8], [1.71, 8.93, 8.8], [6.16, 5.36, 8.97], [5.58, 0.06, 8.96], [0.94, 3.58, 8.97], [3.36, 1.84, 8.98], [5.87, 2.71, 9.67], [1.37, 6.41, 9.69], [4.08, 9.87, 9.7], [0.67, 0.91, 9.83], [3.62, 4.52, 9.83], [6.44, 8.14, 9.86], [2.72, 8.14, 11.47], [7.32, 4.5, 11.52], [4.41, 0.92, 11.52], [7.84, 9.89, 11.55], [5.04, 6.39, 11.55], [2.15, 2.71, 11.71], [7.08, 1.84, 12.36], [4.65, 3.59, 12.36], [1.87, 0.07, 12.37], [2.42, 5.35, 12.37], [5.44, 8.93, 12.45], [7.44, 7.35, 12.45], [7.35, 9.29, 13.19], [1.24, 1.56, 13.19], [5.53, 6.99, 13.19], [3.06, 3.86, 13.19], [3.15, 1.92, 13.92], [1.15, 3.51, 13.92], [6.71, 10.78, 14.0], [6.17, 5.5, 14.0], [1.5, 9.02, 14.01], [3.94, 7.26, 14.01], [6.44, 8.14, 14.66], [0.75, 0.96, 14.83], [3.54, 4.46, 14.83], [1.27, 6.35, 14.85], [4.18, 9.93, 14.85], [5.86, 2.71, 14.9], [2.15, 2.71, 16.52], [7.89, 9.93, 16.57], [4.99, 6.35, 16.57], [7.26, 4.46, 16.6], [4.47, 0.96, 16.6], [2.72, 8.14, 16.76], [7.66, 7.26, 17.41], [5.22, 9.02, 17.41], [2.45, 5.5, 17.42], [2.99, 10.78, 17.42], [4.86, 3.51, 17.5], [6.87, 1.92, 17.5], [6.77, 3.86, 18.24], [1.81, 6.99, 18.24], [4.96, 1.56, 18.24], [3.63, 9.29, 18.24], [3.72, 7.35, 18.97], [1.72, 8.93, 18.97], [6.14, 5.35, 19.05], [5.59, 0.07, 19.05], [0.93, 3.59, 19.06], [3.36, 1.84, 19.06], [5.86, 2.71, 19.71], [1.33, 6.39, 19.88], [4.12, 9.89, 19.88], [0.69, 0.92, 19.9], [3.6, 4.5, 19.9], [6.44, 8.14, 19.95], [2.7, 8.18, 21.52], [7.26, 4.62, 21.47], [4.38, 0.77, 21.5], [7.75, 10.06, 21.96], [5.14, 6.37, 21.67], [2.05, 2.66, 22.08], [6.87, 1.87, 22.56], [4.44, 3.43, 22.63], [1.85, 0.25, 22.75], [2.35, 5.47, 22.49], [5.51, 8.94, 22.69], [7.51, 7.4, 22.61], [7.38, 9.29, 23.55], [0.93, 1.63, 23.44], [5.61, 6.92, 23.36], [2.87, 4.0, 23.31], [3.63, 1.3, 25.76], [1.19, 3.4, 24.21], [6.83, 10.6, 24.81], [6.31, 5.37, 24.01], [1.6, 8.91, 24.16], [3.96, 7.15, 24.06], [6.48, 7.97, 24.79], [0.49, 1.07, 25.14], [3.42, 4.44, 24.94], [1.31, 6.52, 25.08], [4.18, 9.72, 24.71], [5.62, 2.93, 25.02], [3.3, 13.57, 6.72], [8.99, 20.76, 6.7], [6.2, 17.24, 6.7], [8.41, 15.28, 6.54], [5.61, 11.86, 6.54], [3.87, 18.99, 6.64], [8.78, 18.14, 7.29], [6.41, 19.86, 7.29], [3.67, 16.3, 7.3], [4.08, 21.68, 7.3], [5.98, 14.39, 7.49], [8.05, 12.74, 7.49], [7.91, 14.7, 8.14], [2.97, 17.81, 8.02], [6.12, 12.43, 8.14], [4.78, 20.17, 8.02], [4.89, 18.2, 8.8], [2.86, 19.78, 8.8], [7.31, 16.22, 8.97], [6.73, 10.91, 8.96], [2.09, 14.44, 8.97], [4.51, 12.69, 8.98], [7.02, 13.57, 9.67], [2.52, 17.27, 9.69], [5.23, 20.72, 9.7], [1.83, 11.76, 9.83], [4.77, 15.38, 9.83], [7.59, 19.0, 9.86], [3.87, 18.99, 11.47], [8.47, 15.36, 11.52], [5.56, 11.78, 11.52], [8.99, 20.75, 11.55], [6.19, 17.24, 11.55], [3.3, 13.57, 11.71], [8.23, 12.69, 12.36], [5.8, 14.44, 12.36], [3.02, 10.93, 12.37], [3.57, 16.21, 12.37], [6.59, 19.79, 12.45], [8.59, 18.2, 12.45], [8.5, 20.14, 13.19], [2.39, 12.42, 13.19], [6.68, 17.85, 13.19], [4.21, 14.72, 13.19], [4.3, 12.78, 13.92], [2.3, 14.36, 13.92], [7.86, 21.63, 14.0], [7.32, 16.35, 14.0], [2.65, 19.87, 14.01], [5.09, 18.12, 14.01], [7.59, 18.99, 14.66], [1.9, 11.82, 14.83], [4.69, 15.32, 14.83], [2.42, 17.2, 14.85], [5.33, 20.79, 14.85], [7.01, 13.57, 14.9], [3.3, 13.57, 16.52], [9.04, 20.79, 16.57], [6.14, 17.2, 16.57], [8.41, 15.32, 16.6], [5.62, 11.82, 16.6], [3.87, 18.99, 16.76], [8.81, 18.12, 17.41], [6.37, 19.87, 17.41], [3.6, 16.35, 17.42], [4.14, 21.63, 17.42], [6.01, 14.36, 17.5], [8.02, 12.78, 17.5], [7.92, 14.72, 18.24], [2.96, 17.85, 18.24], [6.11, 12.42, 18.24], [4.78, 20.14, 18.24], [4.87, 18.2, 18.97], [2.87, 19.79, 18.97], [7.29, 16.21, 19.05], [6.74, 10.93, 19.05], [2.08, 14.44, 19.06], [4.51, 12.69, 19.06], [7.01, 13.57, 19.71], [2.48, 17.24, 19.88], [5.27, 20.75, 19.88], [1.84, 11.78, 19.9], [4.75, 15.36, 19.9], [7.59, 18.99, 19.95], [3.85, 18.92, 21.48], [8.49, 15.41, 21.52], [5.56, 11.81, 21.58], [8.96, 20.79, 21.63], [6.25, 17.19, 21.64], [3.11, 13.43, 21.85], [8.16, 12.6, 22.9], [5.74, 14.44, 22.46], [2.97, 10.87, 22.6], [3.51, 16.11, 22.5], [6.56, 19.74, 22.48], [8.62, 18.22, 22.49], [8.49, 20.17, 23.29], [2.46, 12.44, 23.35], [6.71, 17.82, 23.28], [4.21, 14.7, 23.42], [4.4, 12.75, 23.95], [2.34, 14.32, 24.15], [7.75, 21.68, 23.94], [7.49, 16.34, 24.03], [2.7, 19.9, 23.99], [5.07, 18.05, 24.01], [7.6, 19.0, 24.66], [2.26, 11.74, 25.23], [4.79, 15.39, 24.93], [2.49, 17.34, 24.77], [5.25, 20.57, 24.72], [7.13, 13.99, 24.92], [2.7, 14.54, 43.86], [4.86, 11.19, 43.57], [5.0, 7.19, 43.41], [3.11, 9.16, 42.68], [4.55, 15.15, 41.91], [2.89, 12.67, 41.82], [5.02, 8.05, 40.73], [3.14, 10.09, 40.12], [3.33, 5.8, 40.3], [4.74, 13.33, 39.84], [4.51, 15.85, 38.19], [5.11, 7.76, 37.82], [2.68, 14.42, 36.67], [3.28, 6.34, 36.29], [3.08, 8.98, 34.74], [4.46, 16.52, 34.17], [4.66, 12.27, 34.17], [2.76, 14.29, 33.69], [4.92, 9.53, 32.73], [3.22, 7.23, 32.57], [4.65, 13.31, 31.61], [2.77, 15.3, 31.07], [2.95, 11.08, 31.0], [5.06, 7.78, 30.59], [4.97, 10.31, 28.88], [4.79, 13.02, 28.1], [2.9, 8.88, 27.66], [2.68, 11.57, 27.1], [6.42, 14.54, 43.86], [8.58, 11.19, 43.57], [1.28, 7.19, 43.41], [6.82, 9.16, 42.68], [8.26, 15.15, 41.91], [6.61, 12.67, 41.82], [1.3, 8.05, 40.73], [6.85, 10.09, 40.12], [7.04, 5.8, 40.3], [8.45, 13.33, 39.84], [8.23, 15.85, 38.19], [1.39, 7.76, 37.82], [6.39, 14.42, 36.67], [6.99, 6.34, 36.29], [6.8, 8.98, 34.74], [8.18, 16.52, 34.17], [8.37, 12.27, 34.17], [6.48, 14.29, 33.69], [1.2, 9.53, 32.73], [6.94, 7.23, 32.57], [8.38, 13.3, 31.59], [6.48, 15.31, 31.08], [6.61, 11.12, 31.11], [1.33, 7.77, 30.59], [8.33, 10.34, 28.98], [8.32, 13.15, 28.38], [6.71, 8.57, 27.64], [6.72, 11.21, 26.95], [7.13, 3.68, 43.86], [1.85, 0.34, 43.57], [4.29, 18.04, 43.41], [2.4, 20.02, 42.68], [1.54, 4.29, 41.91], [7.32, 1.82, 41.82], [4.31, 18.91, 40.73], [2.43, 20.95, 40.12], [2.62, 16.65, 40.3], [1.73, 2.47, 39.84], [1.5, 4.99, 38.19], [4.4, 18.61, 37.82], [7.1, 3.57, 36.67], [2.57, 17.19, 36.29], [2.37, 19.83, 34.74], [1.45, 5.66, 34.17], [1.65, 1.41, 34.17], [7.19, 3.44, 33.69], [4.21, 20.39, 32.73], [2.51, 18.08, 32.57], [1.69, 2.51, 31.62], [7.23, 4.54, 31.14], [7.42, 0.3, 31.25], [4.33, 18.63, 30.58], [3.98, 21.31, 29.1], [1.79, 2.52, 28.64], [2.37, 19.82, 27.42], [0.15, 0.84, 27.21], [3.41, 3.68, 43.86], [5.57, 0.34, 43.57], [8.01, 18.04, 43.41], [6.12, 20.02, 42.68], [5.25, 4.29, 41.91], [3.6, 1.82, 41.82], [8.03, 18.91, 40.73], [6.15, 20.95, 40.12], [6.34, 16.65, 40.3], [5.44, 2.47, 39.84], [5.22, 4.99, 38.19], [8.12, 18.61, 37.82], [3.38, 3.57, 36.67], [6.29, 17.19, 36.29], [6.09, 19.83, 34.74], [5.17, 5.66, 34.17], [5.36, 1.41, 34.17], [3.47, 3.44, 33.69], [7.93, 20.39, 32.73], [6.23, 18.08, 32.57], [5.42, 2.5, 31.61], [3.53, 4.52, 31.12], [3.72, 0.25, 31.05], [8.11, 18.63, 30.58], [8.16, 21.3, 29.07], [5.72, 2.44, 28.57], [6.11, 19.91, 27.82], [3.71, 0.92, 27.53]], "relaxed_positions_A": [[2.15, 2.72, 6.72], [7.84, 9.9, 6.7], [5.05, 6.38, 6.7], [7.26, 4.43, 6.54], [4.46, 1.0, 6.54], [2.72, 8.14, 6.64], [7.63, 7.28, 7.29], [5.26, 9.0, 7.29], [2.52, 5.45, 7.3], [2.93, 10.83, 7.3], [4.83, 3.54, 7.49], [6.9, 1.89, 7.49], [6.76, 3.84, 8.14], [1.82, 6.96, 8.02], [4.97, 1.58, 8.14], [3.63, 9.32, 8.02], [3.74, 7.34, 8.8], [1.71, 8.93, 8.8], [6.16, 5.36, 8.97], [5.58, 0.06, 8.96], [0.94, 3.58, 8.97], [3.36, 1.84, 8.98], [5.87, 2.71, 9.67], [1.37, 6.41, 9.69], [4.08, 9.87, 9.7], [0.67, 0.91, 9.83], [3.62, 4.52, 9.83], [6.44, 8.14, 9.86], [2.72, 8.14, 11.47], [7.32, 4.5, 11.52], [4.41, 0.92, 11.52], [7.84, 9.89, 11.55], [5.04, 6.39, 11.55], [2.15, 2.71, 11.71], [7.08, 1.84, 12.36], [4.65, 3.59, 12.36], [1.87, 0.07, 12.37], [2.42, 5.35, 12.37], [5.44, 8.93, 12.45], [7.44, 7.35, 12.45], [7.35, 9.29, 13.19], [1.24, 1.56, 13.19], [5.53, 6.99, 13.19], [3.06, 3.86, 13.19], [3.15, 1.92, 13.92], [1.15, 3.51, 13.92], [6.71, 10.78, 14.0], [6.17, 5.5, 14.0], [1.5, 9.02, 14.01], [3.94, 7.26, 14.01], [6.44, 8.14, 14.66], [0.75, 0.96, 14.83], [3.54, 4.46, 14.83], [1.27, 6.35, 14.85], [4.18, 9.93, 14.85], [5.86, 2.71, 14.9], [2.15, 2.71, 16.52], [7.89, 9.93, 16.57], [4.99, 6.35, 16.57], [7.26, 4.46, 16.6], [4.47, 0.96, 16.6], [2.72, 8.14, 16.76], [7.66, 7.26, 17.41], [5.22, 9.02, 17.41], [2.45, 5.5, 17.42], [2.99, 10.78, 17.42], [4.86, 3.51, 17.5], [6.87, 1.92, 17.5], [6.77, 3.86, 18.24], [1.81, 6.99, 18.24], [4.96, 1.56, 18.24], [3.63, 9.29, 18.24], [3.72, 7.35, 18.97], [1.72, 8.93, 18.97], [6.14, 5.35, 19.05], [5.59, 0.07, 19.05], [0.93, 3.59, 19.06], [3.36, 1.84, 19.06], [5.86, 2.71, 19.71], [1.33, 6.39, 19.88], [4.12, 9.89, 19.88], [0.69, 0.92, 19.9], [3.6, 4.5, 19.9], [6.44, 8.14, 19.95], [2.71, 8.17, 21.59], [7.26, 4.61, 21.54], [4.4, 0.78, 21.57], [7.75, 10.01, 21.81], [5.12, 6.35, 21.64], [2.02, 2.73, 22.01], [6.89, 1.88, 22.48], [4.45, 3.42, 22.6], [1.92, 0.29, 22.75], [2.36, 5.49, 22.43], [5.48, 8.95, 22.62], [7.48, 7.36, 22.49], [7.37, 9.3, 23.44], [0.93, 1.64, 23.43], [5.61, 6.9, 23.33], [2.88, 4.02, 23.27], [3.62, 1.32, 25.74], [1.23, 3.39, 24.19], [6.82, 10.65, 24.58], [6.29, 5.36, 24.01], [1.59, 8.9, 24.05], [3.97, 7.17, 24.04], [6.52, 7.99, 24.69], [0.42, 1.05, 25.08], [3.42, 4.49, 24.89], [1.38, 6.58, 25.17], [4.21, 9.76, 24.74], [5.59, 2.91, 25.07], [3.3, 13.57, 6.72], [8.99, 20.76, 6.7], [6.2, 17.24, 6.7], [8.41, 15.28, 6.54], [5.61, 11.86, 6.54], [3.87, 18.99, 6.64], [8.78, 18.14, 7.29], [6.41, 19.86, 7.29], [3.67, 16.3, 7.3], [4.08, 21.68, 7.3], [5.98, 14.39, 7.49], [8.05, 12.74, 7.49], [7.91, 14.7, 8.14], [2.97, 17.81, 8.02], [6.12, 12.43, 8.14], [4.78, 20.17, 8.02], [4.89, 18.2, 8.8], [2.86, 19.78, 8.8], [7.31, 16.22, 8.97], [6.73, 10.91, 8.96], [2.09, 14.44, 8.97], [4.51, 12.69, 8.98], [7.02, 13.57, 9.67], [2.52, 17.27, 9.69], [5.23, 20.72, 9.7], [1.83, 11.76, 9.83], [4.77, 15.38, 9.83], [7.59, 19.0, 9.86], [3.87, 18.99, 11.47], [8.47, 15.36, 11.52], [5.56, 11.78, 11.52], [8.99, 20.75, 11.55], [6.19, 17.24, 11.55], [3.3, 13.57, 11.71], [8.23, 12.69, 12.36], [5.8, 14.44, 12.36], [3.02, 10.93, 12.37], [3.57, 16.21, 12.37], [6.59, 19.79, 12.45], [8.59, 18.2, 12.45], [8.5, 20.14, 13.19], [2.39, 12.42, 13.19], [6.68, 17.85, 13.19], [4.21, 14.72, 13.19], [4.3, 12.78, 13.92], [2.3, 14.36, 13.92], [7.86, 21.63, 14.0], [7.32, 16.35, 14.0], [2.65, 19.87, 14.01], [5.09, 18.12, 14.01], [7.59, 18.99, 14.66], [1.9, 11.82, 14.83], [4.69, 15.32, 14.83], [2.42, 17.2, 14.85], [5.33, 20.79, 14.85], [7.01, 13.57, 14.9], [3.3, 13.57, 16.52], [9.04, 20.79, 16.57], [6.14, 17.2, 16.57], [8.41, 15.32, 16.6], [5.62, 11.82, 16.6], [3.87, 18.99, 16.76], [8.81, 18.12, 17.41], [6.37, 19.87, 17.41], [3.6, 16.35, 17.42], [4.14, 21.63, 17.42], [6.01, 14.36, 17.5], [8.02, 12.78, 17.5], [7.92, 14.72, 18.24], [2.96, 17.85, 18.24], [6.11, 12.42, 18.24], [4.78, 20.14, 18.24], [4.87, 18.2, 18.97], [2.87, 19.79, 18.97], [7.29, 16.21, 19.05], [6.74, 10.93, 19.05], [2.08, 14.44, 19.06], [4.51, 12.69, 19.06], [7.01, 13.57, 19.71], [2.48, 17.24, 19.88], [5.27, 20.75, 19.88], [1.84, 11.78, 19.9], [4.75, 15.36, 19.9], [7.59, 18.99, 19.95], [3.84, 18.89, 21.54], [8.47, 15.35, 21.6], [5.55, 11.79, 21.64], [8.96, 20.75, 21.58], [6.24, 17.19, 21.61], [3.13, 13.45, 21.81], [8.14, 12.63, 22.8], [5.73, 14.43, 22.39], [2.97, 10.9, 22.52], [3.5, 16.13, 22.43], [6.55, 19.72, 22.44], [8.62, 18.19, 22.45], [8.49, 20.14, 23.26], [2.42, 12.41, 23.36], [6.69, 17.79, 23.26], [4.18, 14.69, 23.34], [4.38, 12.76, 23.92], [2.31, 14.34, 24.08], [7.77, 21.65, 23.9], [7.45, 16.31, 24.02], [2.71, 19.87, 23.93], [5.06, 18.03, 23.97], [7.6, 18.97, 24.6], [2.22, 11.72, 25.13], [4.75, 15.39, 24.85], [2.48, 17.28, 24.83], [5.23, 20.57, 24.77], [7.04, 13.93, 24.94], [2.7, 14.6, 43.93], [4.86, 11.26, 43.64], [5.0, 7.25, 43.47], [3.11, 9.23, 42.74], [4.55, 15.21, 41.98], [2.89, 12.74, 41.89], [5.02, 8.12, 40.79], [3.14, 10.16, 40.19], [3.33, 5.87, 40.37], [4.74, 13.39, 39.91], [4.51, 15.91, 38.26], [5.11, 7.83, 37.88], [2.68, 14.49, 36.74], [3.28, 6.4, 36.36], [3.08, 9.05, 34.81], [4.46, 16.58, 34.24], [4.66, 12.33, 34.24], [2.76, 14.36, 33.76], [4.92, 9.6, 32.8], [3.22, 7.29, 32.64], [4.64, 13.4, 31.7], [2.75, 15.39, 31.15], [2.96, 11.15, 31.03], [5.07, 7.87, 30.65], [5.05, 10.3, 28.88], [4.77, 13.02, 28.09], [2.92, 8.87, 27.68], [2.69, 11.56, 27.08], [6.42, 14.6, 43.93], [8.58, 11.26, 43.64], [1.28, 7.25, 43.47], [6.82, 9.23, 42.74], [8.26, 15.21, 41.98], [6.61, 12.74, 41.89], [1.3, 8.12, 40.79], [6.85, 10.16, 40.19], [7.04, 5.87, 40.37], [8.45, 13.39, 39.91], [8.23, 15.91, 38.26], [1.39, 7.83, 37.88], [6.39, 14.49, 36.74], [6.99, 6.4, 36.36], [6.8, 9.05, 34.81], [8.18, 16.58, 34.24], [8.37, 12.33, 34.24], [6.48, 14.36, 33.76], [1.2, 9.6, 32.8], [6.94, 7.29, 32.64], [8.35, 13.39, 31.68], [6.46, 15.41, 31.16], [6.61, 11.2, 31.13], [1.31, 7.86, 30.66], [8.34, 10.35, 29.0], [8.34, 13.14, 28.38], [6.74, 8.59, 27.55], [6.74, 11.25, 26.97], [7.13, 3.75, 43.93], [1.85, 0.41, 43.64], [4.29, 18.11, 43.47], [2.4, 20.08, 42.74], [1.54, 4.36, 41.98], [7.32, 1.89, 41.89], [4.31, 18.97, 40.79], [2.43, 21.01, 40.19], [2.62, 16.72, 40.37], [1.73, 2.54, 39.91], [1.5, 5.06, 38.26], [4.4, 18.68, 37.88], [7.1, 3.63, 36.74], [2.57, 17.26, 36.36], [2.37, 19.9, 34.81], [1.45, 5.73, 34.24], [1.65, 1.48, 34.24], [7.19, 3.5, 33.76], [4.21, 20.45, 32.8], [2.51, 18.15, 32.64], [1.66, 2.6, 31.7], [7.22, 4.62, 31.21], [7.41, 0.36, 31.27], [4.32, 18.7, 30.65], [3.94, 21.3, 29.11], [1.81, 2.47, 28.71], [2.42, 19.83, 27.31], [0.16, 0.86, 27.23], [3.41, 3.75, 43.93], [5.57, 0.41, 43.64], [8.01, 18.11, 43.47], [6.12, 20.08, 42.74], [5.26, 4.36, 41.98], [3.6, 1.89, 41.89], [8.03, 18.97, 40.79], [6.15, 21.01, 40.19], [6.34, 16.72, 40.37], [5.45, 2.54, 39.91], [5.22, 5.06, 38.26], [8.12, 18.68, 37.88], [3.38, 3.63, 36.74], [6.29, 17.26, 36.36], [6.09, 19.9, 34.81], [5.17, 5.73, 34.24], [5.36, 1.48, 34.24], [3.47, 3.5, 33.76], [7.93, 20.45, 32.8], [6.23, 18.15, 32.64], [5.42, 2.58, 31.69], [3.52, 4.59, 31.19], [3.72, 0.31, 31.07], [8.12, 18.71, 30.64], [8.26, 21.28, 29.04], [5.69, 2.41, 28.62], [6.12, 19.89, 27.86], [3.71, 0.9, 27.51]], "largest_force_eV_per_A": 0.063}, "notes_on_the_results": {"warnings": ["The joined cell has rearranged, moving an atom of O in Ba₃W₂O₉ by 1.9 Å, and another search could end elsewhere.", "The crystals have begun to react or mix, and the values include that. These atoms have lost at least half of their shortest bonds to their own crystal, and are bonded to the other: 1 O of Ba₃W₂O₉ (from W to Nb)."]}, "run_times": ["structure search with the learned potential PET-MAD and D3 (336 atoms): 1,000 s on 16 vCPUs (AMD EPYC).", "r²SCAN+rVV10 potentials and edges of a bulk crystal in our DFT code (28 atoms): 11 s on 16 vCPUs (Intel Xeon).", "HSE06 band edges of a bulk crystal in our DFT code (28 atoms): 9 s on 60 vCPUs (AMD EPYC).", "r²SCAN+rVV10 relaxation of a slab in our DFT code, 2 runs (336 atoms): 1,425 to 1,460 s each on 60 vCPUs (AMD EPYC).", "r²SCAN+rVV10 single point of a slab in our DFT code, 2 runs (336 atoms): 1,029 to 2,028 s each on 60 vCPUs (AMD EPYC).", "r²SCAN+rVV10 relaxation of a slab in our DFT code, 3 runs (112 to 224 atoms): 227 to 461 s each on 16 vCPUs (AMD EPYC).", "r²SCAN+rVV10 single point of a slab in our DFT code, 3 runs (112 to 224 atoms): 173 to 419 s each on 16 vCPUs (AMD EPYC, Intel Xeon)."]}